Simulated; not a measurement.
{"formula": "CeH2I", "space_group": "R-3m", "property": "a calculation that gave no result", "of": {"calculation": "relaxation and ground state"}, "method": {"name": "r²SCAN+rVV10", "program": "dft"}, "structure": {"cell": {"a": 4.037, "c": 35.797}, "sites": [["Ce", "6c", 0, 0, 0.1194], ["H", "6c", 0, 0, 0.1868], ["H", "6c", 0, 0, 0.4573], ["I", "6c", 0, 0, 0.2766]], "relaxed_in": null, "starting_structure": "a guess, made by putting other elements into another crystal's structure, and relaxing or resizing it with learned potentials"}, "notes_on_the_results": {"notes": ["The electrons settled in another state when the bands were calculated."]}, "run_times": {"relaxation_and_ground_state": ["The learned potential PET-MAD, first guess at the structure, which DFT may not use (8 atoms): 17 s on 4 vCPUs (AMD EPYC).", "r²SCAN+rVV10 single point, 7 runs (spin-polarised): from 35 s (8 atoms, 128 k-points, light settings) to 3.0 min (8 atoms, 121 k-points, light settings) on 4 vCPUs (Intel Xeon), summing to 7.7 min.", "r²SCAN+rVV10 single point, 7 runs (spin-polarised): from 40 s (16 atoms, 64 k-points, light settings) to 4.3 min (32 atoms, 32 k-points, light settings) on 16 vCPUs, summing to 13 min.", "r²SCAN+rVV10 relaxation, 10 runs (spin-polarised): from 62 s (8 atoms, 100 k-points, 7 steps) to 7.7 min (16 atoms, 60 k-points, 8 steps) on 16 vCPUs, summing to 34 min.", "r²SCAN+rVV10 relaxation (16 atoms, 144 k-points, spin-polarised, 6 steps): 7.5 min on 32 vCPUs (Intel Xeon).", "r²SCAN+rVV10 single point (8 atoms, 121 k-points, light settings): 5 s on 4 vCPUs (Intel Xeon).", "r²SCAN+rVV10 single point with band energies, 4 runs (16 atoms, 144 k-points, bands at 132 k-points, spin-polarised): 2.5 to 8.1 min each on 16 vCPUs (AMD EPYC), summing to 23 min.", "r²SCAN+rVV10 single point with band energies (16 atoms, 144 k-points, bands at 132 k-points, spin-polarised): 5.5 min on 32 vCPUs (Intel Xeon).", "Together these used 26 vCPU-hours."]}}